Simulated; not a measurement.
{"material": "F-43m TiCoSb(110) on F-43m BAs(110)", "family": "junctions of semiconductors and insulators", "design": {"substrate": "BAs", "film": "TiCoSb", "fit": 1}, "method": "One abrupt interface between two stoichiometric slabs in vacuum, at 0 K, with the film strained to the substrate. Indices are on the axes of each space group's standard setting. Each crystal was relaxed beforehand in r²SCAN+rVV10 in VASP. The learned potential PET-MAD ranked its faces and endings, and with D3 chose the arrangement, and but for magnetic metals and some other magnets set the film's thinning and inner displacements and each slab's far face, which DFT holds as they are. r²SCAN+rVV10 in our DFT code (PAW, 480 eV, dipole correction) relaxed up to 6 Å on each side of the interface, and the same atoms of each slab alone, for up to three pairs of endings. The values are those of the pair with the highest work of separation less the cost of its two cuts, which is the potential's less what the bare slabs gain in DFT. Band edges are those of the unstrained bulk crystals in HSE06, plus any spin–orbit shift from r²SCAN in VASP, lined up by the atoms' potentials in each slab's middle, and followed to the interface along any field there.", "check_against_measurements": {"summary": "The valence offsets were compared with published measurements on 103 pairs, whatever face was measured, and the conduction offsets on 40, many of them derived from measured gaps. They were 0.91 and 0.93 eV off (root mean square). Half of the valence offsets were within 0.38 eV, but 19 missed by over 1 eV, and the worst by 3.9 eV. Sorted afterwards, those with a face that is said to be made neutral by a partly filled plane, or with a warning of a field, did no better than predicting no change, and those with a gap of over 6 eV were about 1.2 eV off. The work and the dipole are unchecked. About a fifth of the library was added after this comparison: most of its magnets, ordered alloys and semimetals, every crystal of over 24 atoms, and those with Pr, Nd or a noble gas.", "properties": {"valence offset": {"bar": "missed, with a mean error in a change of 0.92 eV, against a bar of 0.35 and 1.76 for predicting no change", "least_change_taken_as_resolved": "0.95 eV"}, "conduction offset": {"bar": "missed, with a mean error in a change of 0.70 eV, against a bar of 0.35 and 1.42 for predicting no change", "least_change_taken_as_resolved": "0.95 eV"}}}, "known_limit": "Our DFT code often warns that a k-mesh, which is shifted off Γ, lacks the crystal's symmetry. For 107 bulk crystals with that warning, the HSE06 gaps were within 0.1 eV of VASP's. Its effect on the slabs is untested.", "warnings": ["Nothing tests how far the two crystals would react in time, or whether this interface could be grown. Other faces, endings or oxygen contents can give very different values."], "caution": "Some of these results are doubtful; see the notes after them.", "substrate": {"formula": "BAs", "space_group": "F-43m", "lattice_lengths_A": [4.78, 4.78, 4.78], "face": "(110)", "cells_in_the_ending": 1, "outer_planes_before_relaxing": "BAs, BAs at 1.7 Å", "on_the_relaxed_bare_face": "each element's outermost atom lies at a depth of 0.0 Å for As and 0.5 Å for B", "hse06_gap_eV": 1.75, "r2scan_rvv10_gap_without_spin_orbit_coupling_eV": 1.34, "spin_orbit_coupling_included": true, "bare_ionisation_energy_eV": 5.45, "bare_electron_affinity_eV": 3.69}, "film": {"formula": "TiCoSb", "space_group": "F-43m", "lattice_lengths_A": [5.84, 5.84, 5.84], "face": "(110)", "cells_in_the_ending": 1, "outer_planes_before_relaxing": "TiCoSb, TiCoSb at 2.1 Å", "on_the_relaxed_bare_face": "each element's outermost atom lies at a depth of 0.0 Å for Sb, 0.4 Å for Ti and 0.4 Å for Co", "note": "The lattice lengths are the unstrained crystal's, and the bare levels the strained film's.", "hse06_gap_eV": 1.4, "r2scan_rvv10_gap_without_spin_orbit_coupling_eV": 1.21, "spin_orbit_coupling_included": true, "bare_ionisation_energy_eV": 4.85, "bare_electron_affinity_eV": 3.45}, "fit": "2 cells of TiCoSb(110) on 3 of BAs(110), with [001] along [1-1-2], in 48.5 Å² and 150 atoms; the film is strained by +0.3% and +0.3% in the plane and −0.1% along its normal", "values": {"valence_offset_eV": -0.48, "conduction_offset_eV": -0.83, "work_of_separation_J_per_m2": 1.9, "shortest_distance_across_A": 2.11, "interface_dipole_eV": -1.08, "alignment": "staggered (type II), with the lower conduction edge in TiCoSb and the higher valence edge in BAs"}, "standard_errors": {}, "definitions": {"valence_offset_eV": "The film's valence edge less the substrate's.", "conduction_offset_eV": "The film's conduction edge less the substrate's.", "work_of_separation_J_per_m2": "The energy to part the interface into two relaxed slabs, with the film still strained.", "shortest_distance_across_A": "The shortest distance between an atom of the substrate and one of the film.", "interface_dipole_eV": "How far joining raises the film's levels against the substrate's, from where a common vacuum level puts them."}, "search": ["the learned potential PET-MAD, with D3's dispersion, relaxed 32 placings, and has a work of separation of 2.31 J/m² for this one", "BAs ends, before relaxing and in one cell of its face, in BAs, BAs at 1.7 Å", "TiCoSb ends, before relaxing and in one cell of its face, in TiCoSb, TiCoSb at 2.1 Å"], "other_endings": [], "bonding": "shortest distance across 2.11 Å (Co–B, the film's atom first); contacts within 1.17 times their covalent radii and 0.7 Å of both atoms' shortest: Co–B 4.1 per nm² at 2.11–2.13 Å, Sb–B 2.1 per nm² at 2.37 Å, Ti–B 4.1 per nm² at 2.38–2.47 Å, Co–As 4.1 per nm² at 2.41–2.53 Å, Ti–As 6.2 per nm² at 2.48–2.95 Å, Sb–As 2.1 per nm² at 2.65 Å", "structure": {"cell_A": [[3.38, 4.78, 0.0], [-6.761, 4.78, 0.0], [0.0, 0.0, 60.48]], "symbols": "B As B As B As B As B As B As B As B As B As B As B As B As B As B As B As B As B As B As B As B As B As B As B As B As B As B As B As B As B As B As B As B As B As B As B As B As B As B As B As B As B As B As Ti Co Sb Ti Co Sb Ti Co Sb Ti Co Sb Ti Co Sb Ti Co Sb Ti Co Sb Ti Co Sb Ti Co Sb Ti Co Sb Ti Co Sb Ti Co Sb Ti Co Sb Ti Co Sb Ti Co Sb Ti Co Sb Ti Co Sb Ti Co Sb Ti Co Sb Ti Co Sb Ti Co Sb Ti Co Sb", "substrate_atoms": 84, "positions_from_the_learned_potential_A": [[-1.69, 6.9, 8.36], [-3.38, 5.9, 7.84], [-3.38, 9.56, 9.66], [-5.07, 3.61, 9.68], [-1.69, 7.16, 11.38], [-3.38, 5.97, 11.36], [-3.38, 4.78, 13.06], [-1.69, 8.37, 13.06], [-1.69, 7.17, 14.75], [-3.38, 5.98, 14.75], [-3.38, 4.78, 16.44], [-5.07, 3.59, 16.44], [-1.69, 7.17, 18.13], [-3.38, 5.98, 18.13], [-3.38, 9.56, 19.82], [-5.07, 3.59, 19.82], [-1.69, 7.17, 21.51], [-3.38, 5.98, 21.51], [-3.38, 4.78, 23.2], [-5.07, 3.59, 23.2], [-1.69, 7.17, 24.89], [-3.38, 5.98, 24.89], [-3.39, 4.79, 26.59], [-1.69, 8.37, 26.57], [-1.71, 7.17, 28.23], [-3.4, 6.0, 28.28], [-3.42, 4.89, 30.03], [-1.63, 8.22, 30.0], [-5.07, 6.9, 8.36], [-0.0, 1.12, 7.84], [-0.0, 4.78, 9.66], [1.69, 3.61, 9.68], [-5.07, 7.16, 11.38], [0.0, 1.19, 11.36], [0.0, 0.0, 13.06], [1.69, 3.59, 13.06], [1.69, 2.39, 14.75], [0.0, 1.2, 14.75], [0.0, 0.0, 16.44], [1.69, 3.59, 16.44], [-5.07, 7.17, 18.13], [0.0, 1.2, 18.13], [-0.0, 4.78, 19.82], [1.69, 3.59, 19.82], [1.69, 2.39, 21.51], [0.0, 1.2, 21.51], [0.0, 0.0, 23.2], [1.69, 3.59, 23.2], [-5.07, 7.17, 24.89], [-0.0, 1.2, 24.89], [-3.37, 9.55, 26.58], [1.69, 3.59, 26.55], [1.68, 2.39, 28.22], [0.03, 1.16, 28.3], [-6.67, 4.73, 29.99], [1.61, 3.71, 29.8], [-1.69, 2.12, 8.36], [-0.0, 5.9, 7.84], [-3.38, 4.78, 9.66], [-1.69, 3.61, 9.68], [-1.69, 2.38, 11.38], [0.0, 5.97, 11.36], [0.0, 4.78, 13.06], [-1.69, 3.59, 13.06], [-1.69, 2.39, 14.75], [0.0, 5.98, 14.75], [0.0, 4.78, 16.44], [-1.69, 3.59, 16.44], [-1.69, 2.39, 18.13], [0.0, 5.98, 18.13], [-3.38, 4.78, 19.82], [-1.69, 3.59, 19.82], [-1.69, 2.39, 21.51], [0.0, 5.98, 21.51], [0.0, 4.78, 23.2], [-1.69, 3.59, 23.2], [-1.69, 2.39, 24.89], [-0.0, 5.98, 24.89], [0.0, 4.77, 26.57], [-1.69, 3.59, 26.56], [-1.67, 2.32, 28.22], [-0.02, 6.01, 28.24], [-0.05, 4.9, 29.94], [-1.67, 3.67, 29.73], [-4.29, 8.05, 52.33], [-0.06, 3.27, 52.3], [-5.99, 5.64, 52.64], [-0.86, 2.15, 50.49], [-3.43, 9.27, 50.42], [0.83, 4.53, 50.37], [-4.25, 8.11, 48.35], [-0.02, 3.33, 48.34], [-5.94, 5.72, 48.39], [-0.86, 2.14, 46.31], [-3.4, 9.31, 46.31], [0.83, 4.53, 46.31], [-4.24, 8.12, 44.25], [-0.02, 3.34, 44.25], [-5.93, 5.73, 44.25], [-0.86, 2.14, 42.19], [-3.4, 9.31, 42.19], [0.83, 4.53, 42.19], [-4.24, 8.12, 40.12], [-0.02, 3.34, 40.13], [-5.93, 5.73, 40.12], [-0.86, 2.14, 38.06], [-3.4, 9.31, 38.06], [0.83, 4.53, 38.06], [-4.26, 8.16, 36.0], [-0.0, 3.35, 35.97], [-5.92, 5.74, 36.04], [-0.83, 2.1, 34.06], [-3.37, 9.36, 33.95], [0.84, 4.52, 33.79], [-3.85, 8.06, 31.86], [0.04, 3.6, 31.58], [0.81, 1.17, 31.9], [-0.91, 5.66, 52.33], [-3.44, 5.66, 52.3], [-2.61, 3.25, 52.64], [-4.24, 4.54, 50.49], [-0.05, 6.88, 50.42], [-2.55, 6.92, 50.37], [-0.87, 5.72, 48.35], [-3.4, 5.72, 48.34], [-2.55, 3.33, 48.39], [-4.24, 4.53, 46.31], [-0.02, 6.92, 46.31], [-2.55, 6.92, 46.31], [-0.86, 5.73, 44.25], [-3.4, 5.73, 44.25], [-2.55, 3.34, 44.25], [-4.24, 4.53, 42.19], [-0.02, 6.92, 42.19], [-2.55, 6.92, 42.19], [-0.86, 5.73, 40.12], [-3.4, 5.73, 40.13], [-2.55, 3.34, 40.12], [-4.24, 4.53, 38.06], [-0.02, 6.92, 38.06], [-2.55, 6.92, 38.06], [-0.82, 5.72, 36.0], [-3.41, 5.72, 36.03], [-2.54, 3.36, 36.03], [-4.3, 4.59, 33.98], [-0.02, 6.89, 34.01], [-2.54, 6.94, 34.05], [-1.04, 6.12, 31.73], [-3.37, 5.76, 31.95], [-2.39, 3.46, 32.25]], "relaxed_positions_A": [[-1.69, 6.9, 8.36], [-3.38, 5.9, 7.84], [-3.38, 9.56, 9.66], [-5.07, 3.61, 9.68], [-1.69, 7.16, 11.38], [-3.38, 5.97, 11.36], [-3.38, 4.78, 13.06], [-1.69, 8.37, 13.06], [-1.69, 7.17, 14.75], [-3.38, 5.98, 14.75], [-3.38, 4.78, 16.44], [-5.07, 3.59, 16.44], [-1.69, 7.17, 18.13], [-3.38, 5.98, 18.13], [-3.38, 9.56, 19.82], [-5.07, 3.59, 19.82], [-1.69, 7.17, 21.51], [-3.38, 5.98, 21.51], [-3.38, 4.78, 23.2], [-5.07, 3.59, 23.2], [-1.69, 7.17, 24.89], [-3.38, 5.98, 24.89], [-3.39, 4.79, 26.59], [-1.69, 8.37, 26.57], [-1.7, 7.18, 28.24], [-3.39, 6.0, 28.29], [-3.38, 4.91, 30.06], [-1.6, 8.22, 30.01], [-5.07, 6.9, 8.36], [-0.0, 1.12, 7.84], [-0.0, 4.78, 9.66], [1.69, 3.61, 9.68], [-5.07, 7.16, 11.38], [0.0, 1.19, 11.36], [0.0, 0.0, 13.06], [1.69, 3.59, 13.06], [1.69, 2.39, 14.75], [0.0, 1.2, 14.75], [0.0, 0.0, 16.44], [1.69, 3.59, 16.44], [-5.07, 7.17, 18.13], [0.0, 1.2, 18.13], [0.0, 4.78, 19.82], [1.69, 3.59, 19.82], [1.69, 2.39, 21.51], [0.0, 1.2, 21.51], [0.0, 0.0, 23.2], [1.69, 3.59, 23.2], [-5.07, 7.17, 24.89], [0.0, 1.2, 24.89], [-3.37, 9.55, 26.58], [1.69, 3.59, 26.56], [1.69, 2.4, 28.24], [0.03, 1.16, 28.3], [-6.66, 4.72, 30.0], [1.62, 3.72, 29.82], [-1.69, 2.12, 8.36], [-0.0, 5.9, 7.84], [-3.38, 4.78, 9.66], [-1.69, 3.61, 9.68], [-1.69, 2.38, 11.38], [0.0, 5.97, 11.36], [0.0, 4.78, 13.06], [-1.69, 3.59, 13.06], [-1.69, 2.39, 14.75], [0.0, 5.98, 14.75], [0.0, 4.78, 16.44], [-1.69, 3.59, 16.44], [-1.69, 2.39, 18.13], [0.0, 5.98, 18.13], [-3.38, 4.78, 19.82], [-1.69, 3.59, 19.82], [-1.69, 2.39, 21.51], [0.0, 5.98, 21.51], [0.0, 4.78, 23.2], [-1.69, 3.59, 23.2], [-1.69, 2.39, 24.89], [0.0, 5.98, 24.89], [0.0, 4.78, 26.58], [-1.68, 3.59, 26.56], [-1.67, 2.33, 28.22], [-0.02, 6.01, 28.25], [-0.04, 4.91, 29.97], [-1.67, 3.68, 29.74], [-4.29, 8.06, 52.4], [-0.06, 3.28, 52.37], [-5.99, 5.65, 52.72], [-0.85, 2.15, 50.56], [-3.42, 9.28, 50.5], [0.83, 4.54, 50.45], [-4.24, 8.12, 48.42], [-0.02, 3.34, 48.41], [-5.93, 5.73, 48.46], [-0.86, 2.15, 46.39], [-3.39, 9.32, 46.39], [0.84, 4.54, 46.39], [-4.24, 8.13, 44.32], [-0.01, 3.35, 44.32], [-5.92, 5.74, 44.32], [-0.86, 2.15, 42.26], [-3.39, 9.32, 42.26], [0.84, 4.54, 42.26], [-4.24, 8.13, 40.2], [-0.01, 3.35, 40.2], [-5.92, 5.74, 40.2], [-0.86, 2.15, 38.14], [-3.39, 9.32, 38.14], [0.84, 4.54, 38.13], [-4.26, 8.16, 36.06], [0.01, 3.36, 36.03], [-5.92, 5.74, 36.1], [-0.82, 2.13, 34.09], [-3.36, 9.34, 34.0], [0.84, 4.53, 33.85], [-3.86, 8.03, 31.89], [0.01, 3.56, 31.62], [0.78, 1.14, 31.93], [-0.91, 5.67, 52.4], [-3.44, 5.67, 52.37], [-2.61, 3.26, 52.72], [-4.23, 4.54, 50.56], [-0.04, 6.89, 50.5], [-2.55, 6.93, 50.45], [-0.86, 5.73, 48.42], [-3.4, 5.73, 48.41], [-2.55, 3.34, 48.46], [-4.24, 4.54, 46.39], [-0.01, 6.93, 46.39], [-2.54, 6.93, 46.39], [-0.86, 5.74, 44.32], [-3.39, 5.74, 44.32], [-2.54, 3.35, 44.32], [-4.24, 4.54, 42.26], [-0.01, 6.93, 42.26], [-2.54, 6.93, 42.26], [-0.86, 5.74, 40.2], [-3.39, 5.74, 40.2], [-2.54, 3.35, 40.2], [-4.24, 4.54, 38.14], [-0.01, 6.93, 38.14], [-2.54, 6.93, 38.13], [-0.82, 5.72, 36.07], [-3.41, 5.73, 36.1], [-2.55, 3.36, 36.09], [-4.31, 4.58, 34.01], [-0.02, 6.89, 34.08], [-2.54, 6.91, 34.1], [-1.04, 6.08, 31.78], [-3.39, 5.76, 31.99], [-2.45, 3.4, 32.25]], "largest_force_eV_per_A": 0.017}, "notes_on_the_results": {"warnings": ["The slab of TiCoSb carries a field, by which its levels are put 0.22 eV lower at the interface than in its middle. The values are less sure for that.", "Alone, the slab of TiCoSb has states deep in its gap, as a face that isn't fully reconstructed does. Its bare levels, the dipole and the work may therefore be far from a real surface's, and so may the line-up where the crystals hardly bond.", "The joined cell has next to no gap in r²SCAN, so the offsets depend on how the states there are filled."]}, "run_times": ["structure search with the learned potential PET-MAD and D3 (150 atoms): 210 s on 16 vCPUs (Intel Xeon).", "r²SCAN+rVV10 potentials and edges of a bulk crystal in our DFT code, 2 runs (2 to 3 atoms): 4 to 10 s each on 16 vCPUs (AMD EPYC, Intel Xeon).", "HSE06 band edges of a bulk crystal in our DFT code, 2 runs (2 to 3 atoms): 8 to 9 s each on 16 vCPUs (AMD EPYC, Intel Xeon).", "r²SCAN+rVV10 relaxation of a slab in our DFT code, 3 runs (66 to 150 atoms): 110 to 624 s each on 16 vCPUs (Intel Xeon).", "r²SCAN+rVV10 single point of a slab in our DFT code, 3 runs (66 to 150 atoms): 71 to 447 s each on 16 vCPUs (Intel Xeon)."]}